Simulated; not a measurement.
{"formula": "SrCu4Sb2", "space_group": "P4_2/mnm", "property": "Bader charges", "method": {"name": "r²SCAN, with Bader's analysis of the density", "program": "our DFT code", "known_error": "In our tests on over 100 crystals, our DFT code's and VASP's mean charges of an element differed by 0.01 e in the median, and by about 0.3 e at most, in perchlorates, where our DFT code's match a calculation with all the electrons."}, "notes": ["A Bader charge is not an oxidation state: in a salt it's usually smaller, and in an alloy it also counts how the atoms share the space.", "Our own script averages the atoms' charges, and gives any maximum of the density on a bond between two like atoms of a non-metal or metalloid to those atoms.", "Electrons between the atoms, as in an electride, count as an atom's unless the density has a maximum there.", "The values leave out spin–orbit coupling."], "structure": {"cell": {"a": 8.098, "c": 4.075}, "sites": [["Sr", "2a", 0, 0, 0], ["Cu", "8i", 0.1367, 0.5768, 0], ["Sb", "4f", 0.2772, 0.2772, 0]], "relaxed_in": "r²SCAN", "starting_structure": "a guess, made by putting other elements into a known structure and scaling its cell"}, "values": {"mean_charges_e": {"Sr": 1.35, "Cu": 0.01, "Sb": -0.7}, "mean_basin_volumes_Å3": {"Sr": 18.3, "Cu": 14.6, "Sb": 28.4}}, "ground_state": {"method": "r²SCAN", "program": "our DFT code", "energy_above_hull_meV_per_atom": 116, "magnetic_order": "none"}, "notes_on_the_results": {"notes": ["The remaining notes are on the crystal's structure and ground state.", "Another structure of this formula, one built by analogy with a form of SrAg₄Sb₂, in space group R-3m, lies 52 meV per atom below the crystal."]}, "run_times": {"this_property": ["Our DFT code, r²SCAN single point with Bader charges (14 atoms, 350 k-points): 34 s on 4 vCPUs (AMD EPYC)."]}}